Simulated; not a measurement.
{"formula": "Lu5Ge3O", "space_group": "P6_3/mcm", "property": "plasma frequency and Fermi velocity", "method": {"name": "r²SCAN", "program": "The DFT code and BoltzTraP2 26.3.1", "known_error": "In our tests on 28 metals, its plasma frequencies missed the measured ones by 13% in the median and were mostly too high, most of all in the magnets Fe and FeSn, at 1.7 and 2.6 times the measured."}, "notes": ["BoltzTraP2 interpolated the bands from 360 irreducible k-points. The sums over the Fermi surface are at 300 K, without spin–orbit coupling. The plasma frequency is Drude's, unscreened. All electrons are taken to have one mean free path λ, which isn't calculated. Correlations that make electrons heavier are left out."], "structure": {"cell": {"a": 8.195, "c": 6.067}, "sites": [["Lu", "4d", "1/3", "2/3", 0], ["Lu", "6g", 0.2322, 0, 0.25], ["Ge", "6g", 0.6029, 0, 0.25], ["O", "2b", 0, 0, 0]], "relaxed_in": "r²SCAN", "starting_structure": "a guess, made by putting other elements into another crystal's structure, and relaxing or resizing it with learned potentials"}, "values": {"plasma_frequency_eV": 1.96, "rms_fermi_velocity_1e5_m_per_s": 3.21, "resistivity_times_mean_free_path_1e-16_ohm_m2": 43.2, "lowest_plasma_frequency_eV": 1.81, "highest_plasma_frequency_eV": 2.24, "resistivity_times_mean_free_path_along_best_axis_1e-16_ohm_m2": 30.0, "resistivity_times_mean_free_path_along_worst_axis_1e-16_ohm_m2": 55.4}, "ground_state": {"method": "r²SCAN", "program": "dft", "energy_above_hull_meV_per_atom": 0, "magnetic_order": "none"}, "notes_on_the_results": {"notes": ["The plasma frequency is 1.81 eV in the ab plane and 2.24 along c, with a root mean square of 1.96. On their own k-mesh, these sums have 0.28 states per eV and atom at the Fermi level.", "The resistivity times λ is 55.4 × 10⁻¹⁶ Ω m² in the ab plane and 30.0 along c, with a harmonic mean of 43.2."]}, "run_times": {"this_property": ["r²SCAN single point with band energies, 7 runs (18 atoms, 175 k-points): from 21 s (bands at 60 k-points) to 2.2 min (bands at 320 k-points) on 16 vCPUs (Intel Xeon), summing to 9.3 min.", "BoltzTraP2, band interpolation and Boltzmann transport, 4 runs (18 atoms, 6 bands): from 3 s (35 irreducible k-points) to 3 s (360 irreducible k-points) on 4 vCPUs (AMD EPYC), summing to 12 s.", "Together these used 2.5 vCPU-hours."]}}